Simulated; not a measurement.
{"series": "Core-level shifts of the host's atoms around a guest on a site of Al next to Ca on a site of Al in α-Al₂O₃", "what_changes": "the guest and the charge, and with them at times the shape or the kind of site", "about": "These values are gathered from the members' own records, and the series may have further members that aren't given here. A pair of members is compared in the methods that have both. The methods disagree on it if two put it in opposite orders, each by more than any stated margin, and it's otherwise too close to tell if one is within that margin. Signs are counted likewise. A percentage is null where the mean size is within the margin. Agreement between methods doesn't show that they're right.", "quantities": [{"quantity": "the O 1s shift of any O that is bonded to H, or else of the defect's own O, or else of the one whose bonds it changes most, or if our count of bonds finds none, of the one within 5.5 Å that has the largest initial-state shift, against its own site in the perfect crystal (or, if it's on none, the mean of the sites), in eV", "methods_and_checks": ["Each is a ΔSCF shift in VASP, with a whole core hole, on r²SCAN's structure in a cell of 190 sites, and is positive for a higher binding energy. A small v is a vacancy. This method missed its lab check: r²SCAN's shifts of hosts' atoms were a mean 56% off those measured for the same bonds at surfaces, at interfaces and in films, mostly too large at charged defects and too small at neutral ones, and its shifts of guests were 89% off. That of Si–H in silicon had the wrong sign, and no metal's line was checked."], "members": [{"member": "C_Al–Ca_Al(-2)", "note": "The O is on or near a site of its own, 1.3 Å from the nearest part of the defect, and has 1 C at 1.32 Å, 2 Al at 1.94 to 2.11 Å and 1 Ca at 2.14 Å. Another O's initial-state shift in r²SCAN is the other way, -1.89 eV against this one's +0.85.", "r²SCAN": 0.71, "HSE06": 0.81, "PBEsol": 0.68}, {"member": "C_Al–Ca_Al(0)", "note": "The O is on or near a site of its own, 1.3 Å from the nearest part of the defect, and has 1 C at 1.25 Å, 1 Al at 2.13 Å and 1 Ca at 2.14 Å. Another O's initial-state shift in r²SCAN is the other way, -1.22 eV against this one's +1.93.", "r²SCAN": 2.02, "HSE06": 2.04, "PBEsol": 1.9}], "agreement": {"margin": 0.1, "all methods": {"on_each_member's_sign": {"agree": 2, "disagree": 0}, "on_each_pair's_order": {"agree": 1, "disagree": 0}}, "HSE06 against r²SCAN": {"on_each_member's_sign": {"agree": 2, "disagree": 0}, "on_each_pair's_order": {"agree": 1, "disagree": 0}, "mean_difference": 0.06, "mean_absolute_difference_as_percent_of_the_mean_size": 4.4, "mean_absolute_difference_in_changes_between_members_as_percent_of_their_mean_size": 6.1}, "PBEsol against r²SCAN": {"on_each_member's_sign": {"agree": 2, "disagree": 0}, "on_each_pair's_order": {"agree": 1, "disagree": 0}, "mean_difference": -0.075, "mean_absolute_difference_as_percent_of_the_mean_size": 5.5, "mean_absolute_difference_in_changes_between_members_as_percent_of_their_mean_size": 6.9}}}]}